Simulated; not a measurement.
{"formula": "Fr3Rb(TeO3)2", "space_group": "P-3m1", "property": "effective masses", "method": {"name": "r²SCAN+rVV10 without spin–orbit coupling or phonons, as the bare bands' conductivity masses, averaged over each edge's carriers at 300 K", "program": "The DFT code and BoltzTraP2 26.3.1"}, "notes": ["A carrier's mass is the harmonic mean over directions.", "The distance to the next band is the least at one k-point, among the states within 0.1 eV of the edge.", "Spin–orbit coupling on its heavy atoms can change the masses markedly.", "The remaining notes are on the crystal's structure and ground state.", "Nearly all the compounds of Fr from which the hull is built are copies of like elements' compounds, so a missing competing phase is likelier than usual.", "The gap in r²SCAN+rVV10 is typically 20 to 30% too narrow, by our tests."], "caution": "Some of these results are doubtful; see the notes after them.", "structure": {"cell": {"a": 6.677, "c": 8.019}, "sites": [["Fr", "1a", 0, 0, 0], ["Fr", "2d", "1/3", "2/3", 0.3557], ["Rb", "1b", 0, 0, 0.5], ["Te", "2d", "1/3", "2/3", 0.8243], ["O", "6i", 0.1903, 0.8097, 0.7191]], "relaxed_in": "r²SCAN+rVV10", "starting_structure": "a guess, made by putting other elements into another crystal's structure, with its cell estimated from like compounds, by learned potentials and a fit to DFT's volumes"}, "values": {"electron_mass_mₑ": 1.5, "electron_masses_by_direction_mₑ": {"in the ab plane": 1.1, "along c": 7.1}, "electron_density_of_states_mass_mₑ": 2.6, "effective_density_of_conduction_states_at_300_K_per_cm3": 1.1e+20, "conduction_bottom_at": "K", "distance_to_the_next_conduction_band_eV": 0.69, "hole_mass_mₑ": 3.6, "hole_masses_by_direction_mₑ": {"in the ab plane": 15, "along c": 1.4}, "hole_density_of_states_mass_mₑ": 9.5, "effective_density_of_valence_states_at_300_K_per_cm3": 7.4e+20, "valence_top_at": "L", "distance_to_the_next_valence_band_eV": 0.0}, "ground_state": {"method": "r²SCAN+rVV10", "program": "dft", "energy_above_hull_meV_per_atom": 0, "magnetic_order": "none"}, "notes_on_the_results": {"notes": ["The remaining notes are on the crystal's structure and ground state.", "The crystal's relaxation began in space group P321 with 12 atoms in the primitive cell, and ended within 0.03 Å of the higher symmetry of space group P-3m1."], "on_the_method": {"known_error": "We have no test on bands as narrow as its holes', whose masses depend strongly on the functional, and whose real carriers often hop as small polarons, while in our tests the electrons' masses of 12 semiconductors were 8% off HSE06's."}}, "run_times": {"this_property": ["r²SCAN+rVV10 single point with band energies (12 atoms, 36 k-points, bands at 27 k-points): 44 s on 4 vCPUs (Intel Xeon).", "r²SCAN+rVV10 single point with band energies, 4 runs (12 atoms, 36 k-points): from 18 s (bands at 175 k-points) to 54 s (bands at 320 k-points) on 16 vCPUs, summing to 2.1 min.", "BoltzTraP2, band interpolation and Boltzmann transport (12 atoms, 6 bands, 420 irreducible k-points): 4 s on 4 vCPUs (AMD EPYC).", "Together these used 37 vCPU-minutes."]}}